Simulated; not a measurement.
{"property": "how strain changes a point defect's energies", "host": "α-Al2O3", "formula": "Al2O3", "defect": "an interstitial Al", "symbol": "Al_i", "method": "Plane-wave PAW DFT, in a supercell of 190 sites with one k-point away from Γ, Gaussian smearing of 0.01 eV and no symmetry, at 0 K and without vibrations, dispersion or spin–orbit coupling. Each charge starts from its own lowest site, structure and spin, which a search of many sites, rebonded shapes and random moves had found in r²SCAN and HSE06, without strain. HSE06 relaxed the atoms to 0.005 eV/Å without strain, and to 0.01 at each strain of the series. DD-r²SCAN and r²SCAN each moved the atoms again, without strain. Each method has its own lattice and elastic constants, and its cutoff's middle is 510 eV in HSE06, 570 eV in DD-r²SCAN and 570 eV in r²SCAN. DD-r²SCAN is a dielectric-dependent global hybrid on r²SCAN, whose 32.2% of exact exchange is the inverse of r²SCAN's optical permittivity. G₀W₀ gives only the slope of the host's gap, on r²SCAN's orbitals and lattice and among 4×4×4 k-points. Each relaxed cell was searched for lower electronic states. A strained one starts from the unstrained structure and magnetic order, so another form may come lower under strain. Dipoles come from the stress less the perfect supercell's, averaged over the defect's own symmetry. Charged formation energies have Kumagai and Oba's correction, with r²SCAN's static permittivity and its slope in the strain. Their dipoles take the band edge's own slope, in place of the program's estimated offset.", "known_error": "Against measurements, and as a share of their mean size, HSE06 missed the volumes of 12 dopants in Si, Ge, GaAs and diamond by 20% on average, the pressure shifts of 16 levels in Si, Ge, GaAs and InP by 19%, and the traceless dipoles of 6 defects in Si and diamond by 26%, with every clear sign right. Most of those levels' shifts are largely the band's own. No other host was checked, and so no oxide or nitride.", "definitions": "Strain and stress are positive in tension. The conventional cell's a lies along x and its b in the plane of x and y, and tensors are listed as xx, yy, zz, yz, xz and xy. The elastic dipole is minus the formation energy's slope in the strain, with the atoms' chemical potentials fixed. The relaxation volume is that energy's slope in the pressure, where 1 Å³ is 6.24 meV/GPa. It's the crystal's change of volume at a fixed number of sites. An atom's listed neighbours are only its nearest, and may leave out bonds that are over about a tenth longer. A charged defect's values depend on where its electrons go, and have the Fermi level tied to the valence band's top unless they name the conduction band. Where a strain splits either edge, dipoles and slopes take its mean, while the series takes the highest valence state and the lowest conduction one. Under biaxial strain the crystal is a film on the named plane with a free face, and under uniaxial stress a bar along the named direction with free sides, both by linear elasticity. The values hold only for the printed form and its copies under the host's symmetry. Any form on an unlike site or along an unlike bond wasn't strained, though it can lie close in energy and have slopes of the other sign.", "notes": ["By the search it can also take the charge -2, -1 and 0, at which it wasn't strained."], "host_crystal": {"space_group": "R-3c", "a_b_c_Å": {"HSE06": [4.753, 4.753, 12.98], "DD-r²SCAN": [4.719, 4.719, 12.89], "r²SCAN": [4.759, 4.759, 12.996]}, "volume_per_atom_Å3": {"HSE06": 8.46, "DD-r²SCAN": 8.29, "r²SCAN": 8.5}, "bulk_modulus_GPa": {"HSE06": 258, "DD-r²SCAN": 277, "r²SCAN": 255}, "elastic_constants_in_HSE06_GPa": {"C11": 500, "C12": 166, "C13": 121, "C14": 21, "C24": -21, "C33": 503, "C44": 150, "C56": 21, "C66": 167}, "band_gap_eV": {"HSE06": 8.17, "DD-r²SCAN": 10.51, "r²SCAN": 7.15}, "gap_under_pressure_meV_per_GPa": {"HSE06": 51.3, "DD-r²SCAN": 50.2, "r²SCAN": 49.6, "G₀W₀": 56.8}, "dipole_to_add_per_unit_charge_for_the_conduction_band_in_HSE06_eV": [17.6, 17.6, 5.3, 0.0, 0.0, 0.0]}, "states": [{"charge": 3, "net_spin_μB": 0, "structure_in_HSE06": {"point_group_within_0.1_Å": "-3", "in_words": "One Al lies between the sites, with 6 O at 1.85 Å and 2 Al at 2.31 Å. The host's other largest moves are Al by 0.38 Å and Al by 0.38 Å.", "nearest_atoms_Å": ["Al 0.00 0.00 0.00", "O 1.52 0.04 1.06", "O -0.72 -1.33 1.06", "O 0.79 -1.29 -1.06", "O -0.79 1.29 1.06", "O 0.72 1.33 -1.06", "O -1.52 -0.04 -1.06", "Al 0.00 0.00 -2.31", "Al 0.00 0.00 2.31"]}, "Bader_charges_and_volumes_in_HSE06": "Al +2.57 e and 2.8 Å³; the perfect host's Al +2.59 e and 3.1 Å³; the perfect host's O -1.72 e and 12.0 Å³", "elastic_dipole_eV": {"HSE06": [5.2, 5.2, 49.4, 0.0, 0.0, 0.0], "DD-r²SCAN": [5.2, 5.2, 50.9, 0.0, 0.0, 0.0], "r²SCAN": [5.6, 5.6, 50.1, 0.0, 0.0, 0.0]}, "relaxation_volume_Å3": {"HSE06": 13.0, "DD-r²SCAN": 12.4, "r²SCAN": 13.4}, "relaxation_volume_with_the_Fermi_level_at_the_conduction_band_Å3": {"HSE06": 37.7, "DD-r²SCAN": 36.6, "r²SCAN": 37.3}, "slopes_of_the_formation_energy": {"meV_per_%_of_biaxial_strain": {"(0 0 1)": {"HSE06": 135, "DD-r²SCAN": 142, "r²SCAN": 125}}, "meV_per_%_of_strain_under_uniaxial_stress": {"[1 0 0]": {"HSE06": 47, "DD-r²SCAN": 50, "r²SCAN": 44}}}}, {"charge": 1, "net_spin_μB": 0, "structure_in_HSE06": {"point_group_within_0.1_Å": "3", "in_words": "One Al has 3 O at 1.79 Å, 1 Al at 2.18 Å and 1 Al at 2.41 Å, and lies 0.49 Å from a site of Al, which in the perfect crystal has 6 neighbours at a mean 1.91 Å. One Al lies between the sites, with 3 O at 1.93 Å, 3 O at 2.16 Å, 1 Al at 2.18 Å and 1 Al at 2.39 Å. The host's other largest moves are O by 0.37 Å, O by 0.37 Å and O by 0.37 Å.", "nearest_atoms_Å": ["Al 0.00 0.00 1.09", "Al 0.00 0.00 -1.09", "O -1.50 0.05 2.07", "O 0.80 1.27 2.07", "O 0.71 -1.33 2.07", "O 0.71 1.34 -2.29", "O -1.51 -0.06 -2.29", "O 0.81 -1.28 -2.29", "O 2.01 0.11 -0.30", "O -1.10 1.68 -0.30", "O -0.91 -1.80 -0.30", "Al 0.00 0.00 -3.48", "Al 0.00 0.00 3.50"]}, "Bader_charges_and_volumes_in_HSE06": "Al +2.26 e and 4.1 Å³; Al +2.37 e and 3.7 Å³", "elastic_dipole_eV": {"HSE06": [29.2, 29.2, 44.2, 0.0, 0.0, 0.0], "DD-r²SCAN": [30.8, 30.8, 45.9, 0.0, 0.0, 0.0], "r²SCAN": [29.3, 29.3, 44.5, 0.0, 0.0, 0.0]}, "relaxation_volume_Å3": {"HSE06": 21.5, "DD-r²SCAN": 20.9, "r²SCAN": 21.8}, "relaxation_volume_with_the_Fermi_level_at_the_conduction_band_Å3": {"HSE06": 29.7, "DD-r²SCAN": 29.0, "r²SCAN": 29.7}, "slopes_of_the_formation_energy": {"meV_per_%_of_biaxial_strain": {"(0 0 1)": {"HSE06": -370, "DD-r²SCAN": -394, "r²SCAN": -376}}, "meV_per_%_of_strain_under_uniaxial_stress": {"[1 0 0]": {"HSE06": -130, "DD-r²SCAN": -139, "r²SCAN": -133}}}}], "levels": [{"transition": "(+3/+1)", "above_the_valence_band_eV": {"HSE06": 6.55, "DD-r²SCAN": 7.95, "r²SCAN": 5.81}, "growth_of_its_distance_from_the_valence_band_meV_per_GPa": {"HSE06": 26, "DD-r²SCAN": 27, "r²SCAN": 26}, "growth_of_its_distance_from_the_conduction_band_meV_per_GPa": {"HSE06": 25, "DD-r²SCAN": 24, "r²SCAN": 24}}], "agreement_of_the_methods": "Each of the defect's volumes and slopes has 3 methods. Of the 10 that aren't close to zero, they agree on every sign, and their range is a median 6% of the largest size. They agree on the order of the charges' volumes.", "series_in_HSE06": {"hydrostatic_pressure": {"volume_change_%": [-1.5, 0.0, 1.5], "pressure_GPa": [3.99, 0.0, -3.74], "band_gap_eV": [8.369, 8.17, 7.973], "charge_+3": {"change_in_formation_energy_meV": [319, 0, -312], "the_same_at_the_conduction_band_meV": [916, 0, -903], "mean_distance_from_Al_to_its_6_nearest_O_Å": [1.846, 1.852, 1.857]}, "charge_+1": {"change_in_formation_energy_meV": [523, 0, -513], "the_same_at_the_conduction_band_meV": [722, 0, -710], "mean_distance_from_Al_to_its_3_nearest_O_Å": [1.788, 1.793, 1.797], "mean_distance_from_Al_to_its_6_nearest_O_Å": [2.039, 2.047, 2.054]}, "(+3/+1)_above_the_valence_band_eV": [6.656, 6.554, 6.453]}, "biaxial_strain_on_(0 0 1)": {"strain_%": [-2.0, -1.0, 0.0, 1.0, 2.0], "stress_GPa": [-13.01, -6.29, 0.0, 5.88, 11.37], "volume_change_per_unit_strain": 1.52, "band_gap_eV": [8.594, 8.408, 8.17, 7.843, 7.519], "rise_of_the_valence_top_beyond_its_mean_slope_meV": [222, 88, 0, -2, -6], "charge_+3": {"change_in_formation_energy_meV": [428, 137, 0, 134, 275], "the_same_at_the_conduction_band_meV": [1699, 851, 0, -847, -1678], "mean_distance_from_Al_to_its_6_nearest_O_Å": [1.838, 1.845, 1.852, 1.859, 1.866]}, "charge_+1": {"change_in_formation_energy_meV": [969, 462, 0, -366, -720], "the_same_at_the_conduction_band_meV": [1393, 700, 0, -693, -1370], "mean_distance_from_Al_to_its_3_nearest_O_Å": [1.774, 1.785, 1.793, 1.799, 1.805], "mean_distance_from_Al_to_its_6_nearest_O_Å": [2.01, 2.03, 2.047, 2.061, 2.076]}, "(+3/+1)_above_the_valence_band_eV": [6.824, 6.716, 6.554, 6.304, 6.057]}, "uniaxial_stress_along_[1 0 0]": {"strain_%": [-1.0, 0.0, 1.0], "stress_GPa": [-4.3, 0.0, 4.23], "volume_change_per_unit_strain": 0.53, "band_gap_eV": [8.242, 8.17, 8.053], "rise_of_the_valence_top_beyond_its_mean_slope_meV": [40, 0, 0], "charge_+3": {"change_in_formation_energy_meV": [74, 0, 45], "the_same_at_the_conduction_band_meV": [290, 0, -306], "mean_distance_from_Al_to_its_6_nearest_O_Å": [1.849, 1.852, 1.854]}, "charge_+1": {"change_in_formation_energy_meV": [161, 0, -140], "the_same_at_the_conduction_band_meV": [233, 0, -257], "mean_distance_from_Al_to_its_3_nearest_O_Å": [1.794, 1.793, 1.798], "mean_distance_from_Al_to_its_6_nearest_O_Å": [2.044, 2.047, 2.055]}, "(+3/+1)_above_the_valence_band_eV": [6.597, 6.554, 6.461]}}, "run_times": ["HSE06 relaxation and search for lower states of the perfect supercell, in the DFT code (190 atoms): 35 s on one H200.", "HSE06 relaxation and search for lower states, in the DFT code, 2 runs (191 atoms): 23 to 35 s each on one H200.", "HSE06 relaxations and searches for lower states under strain of the perfect supercell, in the DFT code (190 atoms): 43 s on one H100.", "HSE06 relaxations and searches for lower states under strain of the perfect supercell, in the DFT code, 2 runs (190 atoms): 41 to 74 s each on one H200.", "HSE06 relaxations and searches for lower states under strain, in the DFT code, 2 runs (191 atoms): 128 to 135 s each on one H200.", "DD-r²SCAN relaxation and search for lower states of the perfect supercell, in the DFT code (190 atoms): 36 s on one H200.", "DD-r²SCAN relaxation and search for lower states, in the DFT code, 2 runs (191 atoms): 31 to 39 s each on one H200.", "r²SCAN relaxation and search for lower states of the perfect supercell, in the DFT code (190 atoms): 118 s on 8 vCPUs (AMD EPYC).", "r²SCAN relaxation and search for lower states, in the DFT code, 2 runs (191 atoms): 134 to 233 s each on 8 vCPUs (AMD EPYC, Intel Xeon)."]}